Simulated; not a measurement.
{"formula": "Ce2PaO6", "space_group": "P-3m1", "property": "magnetic ordering temperature, exchange couplings and magnons", "method": {"name": "r²SCAN linear response, with a classical Monte Carlo", "program": "The DFT code and UppASD 6.0.2", "known_error": "Our tests had too few crystals with such spins to give its error, but a weak ferromagnet's temperature can be over ten times too high."}, "notes": ["These values belong to the calculated collinear order, which may well not be the real one, and another order would have others.", "The spins are turned slightly, with all the electrons free to relax, and the energy is mapped on E = −Σ J e·e over pairs of unit vectors, so a positive J favours parallel spins.", "The response is on a k-mesh of 882 points, with 102 empty bands and a smearing of 0.1 eV.", "The Curie–Weiss temperature is much rougher than an ordering temperature, and can have the wrong sign where couplings compete.", "The remaining notes are on the crystal's structure and ground state.", "Few compounds of Pa have been made, so a missing competing phase is likelier than usual.", "r²SCAN leaves the 4f electron of trivalent Ce at the Fermi level, which can make an insulator a metal. A partly filled 4f shell has several states in r²SCAN, and a calculation can end in one that is up to 0.1 eV per atom above the lowest.", "Without a U, r²SCAN can turn an insulating oxide or halide with moments into a metal.", "r²SCAN can give a metal moments that are too large, or that the real one lacks, and can choose the wrong order."], "caution": "Some of these results are doubtful; see the notes after them.", "structure": {"cell": {"a": 3.883, "c": 9.441}, "sites": [["Ce", "2d", "1/3", "2/3", 0.336], ["Pa", "1a", 0, 0, 0], ["O", "2c", 0, 0, 0.2302], ["O", "2d", "1/3", "2/3", 0.0682], ["O", "2d", "1/3", "2/3", 0.5865]], "relaxed_in": "r²SCAN", "starting_structure": "a guess, made by putting other elements into another crystal's structure, and relaxing or resizing it with learned potentials"}, "values": {"curie_temperature_K": null}, "ground_state": {"method": "r²SCAN", "program": "dft", "energy_above_hull_meV_per_atom": 0, "magnetic_order": "ferromagnetic", "kind_of_order_is_decided_in_this_method": false}, "notes_on_the_results": {"notes": ["Because of the f moments of Ce, none of the figures below is given as a value.", "An oxide or a halide without a gap is often a false metal, whose couplings can be far from the real crystal's.", "In this calculation it is a metal. Its spins are Ce 0.50 μB, with what they induce around them. Spin–orbit coupling is left out, and the functional describes the f moments of Ce badly, so what follows may be far from the truth.", "The chief couplings in meV, each with the first atom's number of such neighbours: Ce–Ce +6.84 (3 at 3.82 Å), +0.07 (6 at 3.88 Å), +0.09 (3 at 6.73 Å), 0.00 (6 at 6.73 Å).", "All of one atom's couplings add up to: Ce +21.4 meV. The model fades them out between 7 and 14 Å, and each sum is of the faded ones, though the chief couplings are given whole.", "In the model this order is stable against every small turn, so no spiral, canting or other order lies lower.", "In a classical Monte Carlo (UppASD) it orders at 40 K, against 83 K in mean field. Moments this small change their size as they turn, which the model leaves out, so the temperatures may be wrong by a factor of two or more. The Curie–Weiss temperature is +83 K.", "Magnons, by UppASD's linear spin-wave theory without anisotropy: their band is 168 meV wide, and the stiffness D of ħω = Dq² is 83 meV Å², the geometric mean of three principal values that run from 43 to 120. That is an exchange stiffness A of 0.27 pJ/m. The higher magnons would be broadened by the electrons' spin flips. The model holds these small moments at a fixed size, so its magnons may be far off.", "The remaining notes are on the crystal's structure and ground state.", "The magnetic order is undecided, since the lowest states are too close to rank with confidence."]}, "run_times": {"this_property": ["r²SCAN single point with exchange couplings (9 atoms, 882 k-points, spin-polarised): 16 min on 16 vCPUs (Intel Xeon).", "UppASD, classical Heisenberg Monte Carlo temperature scan with the model's ground state and spin waves (2 spins and 200 couplings per cell, supercells of some thousands of spins): 29 s on 16 vCPUs (AMD EPYC).", "Together these used 4.3 vCPU-hours."]}}